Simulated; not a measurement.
{"formula": "CuCo4GaSe8", "space_group": "F-43m", "property": "elastic stiffness", "method": {"name": "r²SCAN, from the stresses under strains of about 1% with the atoms relaxed, at 0 K", "program": "dft", "known_error": "In our tests of r²SCAN on semiconductors and insulators without moments, the bulk modulus was typically 6% from the measured one (167 crystals), and the shear modulus 4%, mostly too high (57). The strained cells have tetrahedra with Blöchl's correction."}, "notes": ["The constants are the independent ones, in Voigt's notation.", "The first three moduli are a polycrystal's, as Hill's means of Reuss's and Voigt's bounds, and they give the sound speeds and the Debye temperature. The hydrostatic bulk modulus is a single crystal's, in the limit of zero pressure. The minimum conductivity is Cahill's estimate of what vibrations alone would carry in the same solid fully disordered, at high temperature, and isn't the crystal's.", "An elastically stable crystal can still have unstable vibrations.", "The remaining notes are on the crystal's structure and ground state.", "r²SCAN puts Cu's and Ag's filled d levels too high, so such a compound's gap is typically 0.6 to 1.1 eV too narrow, and can close."], "structure": {"cell": {"a": 10.076}, "sites": [["Cu", "4a", 0, 0, 0], ["Co", "16e", 0.6278, 0.6278, 0.6278], ["Ga", "4c", 0.25, 0.25, 0.25], ["Se", "16e", 0.3888, 0.3888, 0.3888], ["Se", "16e", 0.8617, 0.8617, 0.8617]], "relaxed_in": "r²SCAN", "starting_structure": "a guess, made by putting other elements into another crystal's structure, and relaxing or resizing it with learned potentials"}, "values": {"bulk_modulus_GPa": 96.8, "shear_modulus_GPa": 50.7, "young_modulus_GPa": 129, "poisson_ratio": 0.28, "elastically_stable": true, "elastic_constants_GPa": {"C11": 150, "C12": 70.1, "C44": 59.3}, "density_g_per_cm3": 6.5, "hydrostatic_bulk_modulus_GPa": 96.8, "bulk_modulus_bounds_GPa": [96.8, 96.8], "shear_modulus_bounds_GPa": [49.8, 51.6], "universal_anisotropy_index": 0.19, "bulk_over_shear_modulus": 1.91, "young_moduli_along_x_y_z_GPa": [106, 106, 106], "linear_compressibilities_along_x_y_z_per_TPa": [3.44, 3.44, 3.44], "longitudinal_sound_speed_km_per_s": 5.03, "transverse_sound_speed_km_per_s": 2.79, "mean_sound_speed_km_per_s": 3.11, "debye_temperature_K": 352, "minimum_lattice_thermal_conductivity_W_per_m_K": 0.85}, "ground_state": {"method": "r²SCAN", "program": "dft", "energy_above_hull_meV_per_atom": 8, "magnetic_order": "none"}, "run_times": {"this_property": ["r²SCAN relaxation in a fixed cell for the elastic constants, 2 runs (14 atoms, 10×10×10 k-mesh, 4 steps): 60 to 62 s each on 16 vCPUs (AMD EPYC)."]}}